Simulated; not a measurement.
{"series": "Diffusion of Ta along the Σ13 (510)[001] symmetric tilt boundary of metals", "what_changes": "the host", "about": "These values are gathered from the members' own records, and the series may have further members that aren't given here. A pair of members is compared in the methods that have both. The methods disagree on it if two put it in opposite orders, each by more than any stated margin, and it's otherwise too close to tell if one is within that margin. Signs are counted likewise. A percentage is null where the mean size is within the margin. Agreement between methods doesn't show that they're right.", "quantities": [{"quantity": "activation energy in the easiest direction, in eV", "methods_and_checks": ["r²SCAN forms and saddles in the DFT code, from a learned potential's search, with the other methods as single points on those structures, scaled to their own lattices. They're at 0 K, with one defect in a small periodic cell. Each activation energy counts from the lowest state in its own cell, so a boundary that binds the mover can have a higher one than the crystal and still carry more. H, B, C, N and O were made to travel only as interstitials. This sort missed its lab check, of activation energies in metals. Differences between guests in one metal were off by 0.41 eV, or 148% of their measured size. Differences between metals' self-diffusion were off by 0.50 eV, or 54% of their measured size. Most guests' measurements are of the triple product, which includes segregation, and were compared with the route's top over the guest in the perfect crystal. The median of three of our higher-energy boundaries stood for a polycrystal. Each was taken in its easiest direction, though a real polycrystal needs the harder ones too."], "members": [{"member": "Cu (fcc)", "note": "For Ta as an interstitial, or on a site beside an interstitial Cu atom, at the boundary: its highest hop along [001] moves 4 atoms at once, by 8.8 Å in all, in a cell only 9.1 Å wide, so its barrier may depend on that width.", "r²SCAN": 1.62, "PBEsol": 1.65, "RPBE": 1.37}, {"member": "Mo (bcc)", "r²SCAN": 3.09, "PBEsol": 3.02, "RPBE": 2.86}], "agreement": {"margin": 0.05, "all methods": {"on_each_member's_sign": {"agree": 2, "disagree": 0}, "on_each_pair's_order": {"agree": 1, "disagree": 0}}, "PBEsol against r²SCAN": {"on_each_member's_sign": {"agree": 2, "disagree": 0}, "on_each_pair's_order": {"agree": 1, "disagree": 0}, "mean_difference": -0.02, "mean_absolute_difference_as_percent_of_the_mean_size": 2.1, "mean_absolute_difference_in_changes_between_members_as_percent_of_their_mean_size": 6.8}, "RPBE against r²SCAN": {"on_each_member's_sign": {"agree": 2, "disagree": 0}, "on_each_pair's_order": {"agree": 1, "disagree": 0}, "mean_difference": -0.24, "mean_absolute_difference_as_percent_of_the_mean_size": 10.2, "mean_absolute_difference_in_changes_between_members_as_percent_of_their_mean_size": 1.4}}}, {"quantity": "segregation energy of the lowest state, in eV (negative where it's bound)", "methods_and_checks": ["r²SCAN forms and saddles in the DFT code, from a learned potential's search, with the other methods as single points on those structures, scaled to their own lattices. They're at 0 K, with one defect in a small periodic cell. Each activation energy counts from the lowest state in its own cell, so a boundary that binds the mover can have a higher one than the crystal and still carry more. H, B, C, N and O were made to travel only as interstitials. This sort missed its lab check, of activation energies in metals. Differences between guests in one metal were off by 0.41 eV, or 148% of their measured size. Differences between metals' self-diffusion were off by 0.50 eV, or 54% of their measured size. Most guests' measurements are of the triple product, which includes segregation, and were compared with the route's top over the guest in the perfect crystal. The median of three of our higher-energy boundaries stood for a polycrystal. Each was taken in its easiest direction, though a real polycrystal needs the harder ones too."], "members": [{"member": "Cu (fcc)", "note": "For Ta as an interstitial, or on a site beside an interstitial Cu atom, at the boundary: its highest hop along [001] moves 4 atoms at once, by 8.8 Å in all, in a cell only 9.1 Å wide, so its barrier may depend on that width.", "r²SCAN": -1.1, "PBEsol": -1.09, "RPBE": -0.78}, {"member": "Mo (bcc)", "r²SCAN": -0.35, "PBEsol": -0.36, "RPBE": -0.35}], "agreement": {"margin": 0.05, "all methods": {"on_each_member's_sign": {"agree": 2, "disagree": 0}, "on_each_pair's_order": {"agree": 1, "disagree": 0}}, "PBEsol against r²SCAN": {"on_each_member's_sign": {"agree": 2, "disagree": 0}, "on_each_pair's_order": {"agree": 1, "disagree": 0}, "mean_difference": 0.0, "mean_absolute_difference_as_percent_of_the_mean_size": 1.4, "mean_absolute_difference_in_changes_between_members_as_percent_of_their_mean_size": 2.7}, "RPBE against r²SCAN": {"on_each_member's_sign": {"agree": 2, "disagree": 0}, "on_each_pair's_order": {"agree": 1, "disagree": 0}, "mean_difference": 0.16, "mean_absolute_difference_as_percent_of_the_mean_size": 22.1, "mean_absolute_difference_in_changes_between_members_as_percent_of_their_mean_size": 42.7}}}, {"quantity": "activation energy in the easiest direction less the perfect crystal's, in eV", "methods_and_checks": ["r²SCAN forms and saddles in the DFT code, from a learned potential's search, with the other methods as single points on those structures, scaled to their own lattices. They're at 0 K, with one defect in a small periodic cell. Each activation energy counts from the lowest state in its own cell, so a boundary that binds the mover can have a higher one than the crystal and still carry more. H, B, C, N and O were made to travel only as interstitials. This sort missed its lab check, of activation energies in metals. Differences between guests in one metal were off by 0.41 eV, or 148% of their measured size. Differences between metals' self-diffusion were off by 0.50 eV, or 54% of their measured size. Most guests' measurements are of the triple product, which includes segregation, and were compared with the route's top over the guest in the perfect crystal. The median of three of our higher-energy boundaries stood for a polycrystal. Each was taken in its easiest direction, though a real polycrystal needs the harder ones too."], "members": [{"member": "Cu (fcc)", "note": "For Ta as an interstitial, or on a site beside an interstitial Cu atom, at the boundary: its highest hop along [001] moves 4 atoms at once, by 8.8 Å in all, in a cell only 9.1 Å wide, so its barrier may depend on that width.", "r²SCAN": -0.27, "PBEsol": -0.32, "RPBE": -0.39}, {"member": "Mo (bcc)", "r²SCAN": -1.4, "PBEsol": -1.28, "RPBE": -1.16}], "agreement": {"margin": 0.05, "all methods": {"on_each_member's_sign": {"agree": 2, "disagree": 0}, "on_each_pair's_order": {"agree": 1, "disagree": 0}}, "PBEsol against r²SCAN": {"on_each_member's_sign": {"agree": 2, "disagree": 0}, "on_each_pair's_order": {"agree": 1, "disagree": 0}, "mean_difference": 0.035, "mean_absolute_difference_as_percent_of_the_mean_size": 10.2, "mean_absolute_difference_in_changes_between_members_as_percent_of_their_mean_size": 15.0}, "RPBE against r²SCAN": {"on_each_member's_sign": {"agree": 2, "disagree": 0}, "on_each_pair's_order": {"agree": 1, "disagree": 0}, "mean_difference": 0.06, "mean_absolute_difference_as_percent_of_the_mean_size": 21.6, "mean_absolute_difference_in_changes_between_members_as_percent_of_their_mean_size": 31.9}}}, {"quantity": "activation energy of that mover's dilute flux in the easiest direction less the perfect crystal's, in eV (with the segregation energy counted)", "methods_and_checks": ["r²SCAN forms and saddles in the DFT code, from a learned potential's search, with the other methods as single points on those structures, scaled to their own lattices. They're at 0 K, with one defect in a small periodic cell. Each activation energy counts from the lowest state in its own cell, so a boundary that binds the mover can have a higher one than the crystal and still carry more. H, B, C, N and O were made to travel only as interstitials. This sort missed its lab check, of activation energies in metals. Differences between guests in one metal were off by 0.41 eV, or 148% of their measured size. Differences between metals' self-diffusion were off by 0.50 eV, or 54% of their measured size. Most guests' measurements are of the triple product, which includes segregation, and were compared with the route's top over the guest in the perfect crystal. The median of three of our higher-energy boundaries stood for a polycrystal. Each was taken in its easiest direction, though a real polycrystal needs the harder ones too."], "members": [{"member": "Cu (fcc)", "note": "For Ta as an interstitial, or on a site beside an interstitial Cu atom, at the boundary: its highest hop along [001] moves 4 atoms at once, by 8.8 Å in all, in a cell only 9.1 Å wide, so its barrier may depend on that width.", "r²SCAN": -1.36, "PBEsol": -1.41, "RPBE": -1.17}, {"member": "Mo (bcc)", "r²SCAN": -1.74, "PBEsol": -1.64, "RPBE": -1.51}], "agreement": {"margin": 0.05, "all methods": {"on_each_member's_sign": {"agree": 2, "disagree": 0}, "on_each_pair's_order": {"agree": 1, "disagree": 0}}, "PBEsol against r²SCAN": {"on_each_member's_sign": {"agree": 2, "disagree": 0}, "on_each_pair's_order": {"agree": 1, "disagree": 0}, "mean_difference": 0.025, "mean_absolute_difference_as_percent_of_the_mean_size": 4.8, "mean_absolute_difference_in_changes_between_members_as_percent_of_their_mean_size": 39.5}, "RPBE against r²SCAN": {"on_each_member's_sign": {"agree": 2, "disagree": 0}, "on_each_pair's_order": {"agree": 1, "disagree": 0}, "mean_difference": 0.21, "mean_absolute_difference_as_percent_of_the_mean_size": 13.5, "mean_absolute_difference_in_changes_between_members_as_percent_of_their_mean_size": 10.5}}}]}